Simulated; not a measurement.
{"formula": "Rh3PtBi4", "space_group": "P2/m", "property": "orbital make-up of the electronic states", "method": {"name": "r²SCAN, with Löwdin's projections of the states", "program": "our DFT code", "known_error": "In our tests on 61 crystals, our DFT code and VASP agreed within 0.05 eV on a centre and 1 point on a share nine times in ten, but another choice of orbitals often changes a share by 10 to 60% of itself, and typically moves a centre by 0.1 eV, or by 0.3 for an early metal's d and 0.7 for a metal's p."}, "notes": ["Our DFT code projects the states on free atoms' orbitals, made orthogonal by Löwdin's method, and our own script averages over energy, so counts and shares are approximate.", "A shell's centre is the mean energy of the middle 80% of its filled states, over all its element's atoms, and its marks are the means around their 10% and 90% points. Its count includes its share of the bonds, so a formally empty shell has one too.", "Energies are from the Fermi level, and states are counted down to −12 eV, or −17 for Bi 6s and Bi 6p. A shell may have gaps between its marks, so its centre is a mean and needn't be a level. Weight in a distant band can pull a mark far out, and the centre too.", "Densities of states are of both spins, and are converged to about 5%, except beside narrow peaks and in dips. Those at the Fermi level are averaged over about 0.1 eV, so beside a steep edge they take in its tail.", "The rest of the states lies in shells that aren't named, such as most elements' outer s, or in no orbital, as between the atoms. Most metals' empty p shells aren't projected on, so their neighbours' counts and shares take in part of that weight.", "These states are calculated without spin–orbit coupling, which would split Bi 6p and Pt 5d."], "values": {"filled_shells": {"Rh 4d": {"electrons_per_atom": 8.5, "centre_eV": -2.37, "lower_mark_eV": -4.4, "upper_mark_eV": -0.9}, "Pt 5d": {"electrons_per_atom": 9.1, "centre_eV": -3.51, "lower_mark_eV": -5.1, "upper_mark_eV": -1.6}, "Bi 6s": {"electrons_per_atom": 1.8, "centre_eV": -11.43, "lower_mark_eV": -12.5, "upper_mark_eV": -6.5}, "Bi 6p": {"electrons_per_atom": 3.0, "centre_eV": -3.7, "lower_mark_eV": -5.7, "upper_mark_eV": -0.9}}, "states_at_the_fermi_level_per_eV_per_atom": 0.61, "mean_states_per_eV_per_atom_in_ranges_from_the_fermi_level": {"−1.5 to 0 eV": 0.8, "−0.3 to 0 eV": 0.58, "0 to 0.3 eV": 0.55, "0 to 1.5 eV": 0.5}, "shares_at_the_fermi_level_percent": {"Rh 4d": 44, "Bi 6p": 35, "Bi 6s": 8, "Pt 5d": 7, "the rest": 6}, "states_at_the_fermi_level_per_eV_per_atom_of_its_element": {"Rh 4d": 0.71, "Pt 5d": 0.35, "Bi 6s": 0.093, "Bi 6p": 0.43}}, "structure": {"cell": {"a": 5.656, "b": 4.188, "c": 7.261, "beta": 90.1}, "sites": [["Rh", "1a", 0, 0, 0], ["Rh", "1d", 0.5, 0, 0], ["Rh", "1f", 0, 0.5, 0.5], ["Pt", "1h", 0.5, 0.5, 0.5], ["Bi", "2m", 0.2433, 0, 0.6715], ["Bi", "2n", 0.2477, 0.5, 0.1619]], "relaxed_in": "r²SCAN", "starting_structure": "a guess, made by putting other elements into another crystal's structure, and relaxing or resizing it with learned potentials"}, "ground_state": {"method": "r²SCAN", "program": "our DFT code", "energy_above_hull_meV_per_atom": 7, "magnetic_order": "none"}, "notes_on_the_results": {"notes": ["Within 1.5 eV of the Fermi level the density of states, per eV and atom and averaged over about 0.1 eV, is highest (1.47) at −1.45 eV. Within 1.5 eV of the Fermi level it is lowest (0.32) at the upper end of that range."]}, "run_times": {"this_property": ["Our DFT code, r²SCAN single point with density of states (8 atoms, 315 k-points, 1,728-point k-mesh for the density of states): 36 s on 16 vCPUs (AMD EPYC)."]}}